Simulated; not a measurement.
{"material": "Cmcm NiB(010) on I4/mmm Sr₄P₂O(001)", "family": "metals on semiconductors and insulators", "design": {"substrate": "Sr4P2O", "film": "NiB", "fit": 1}, "method": "One abrupt interface between two stoichiometric slabs in vacuum, at 0 K, with the film strained to the substrate. Indices are on the axes of each space group's standard setting. Each crystal was relaxed beforehand in r²SCAN+rVV10 in VASP. The learned potential PET-MAD ranked its faces and endings, and with D3 chose the arrangement, and but for magnetic metals and some other magnets set the film's thinning and inner displacements and each slab's far face, which DFT holds as they are. r²SCAN+rVV10 in our DFT code (PAW, 480 eV, dipole correction) relaxed up to 6 Å on each side of the interface, and the same atoms of each slab alone, for up to three pairs of endings. The values are those of the pair with the highest work of separation less the cost of its two cuts, which is the potential's less what the bare slabs gain in DFT. Band edges are those of the unstrained bulk crystals in HSE06, plus any spin–orbit shift from r²SCAN in VASP, lined up by the atoms' potentials in each slab's middle, and followed to the interface along any field there.", "check_against_measurements": {"summary": "The barriers were compared with published measurements on 249 pairs, whatever face was measured and with a pair's two barriers related by its measured gap, and were 0.45 eV off for electrons and 0.53 for holes (root mean square), with the largest misses on wide gaps. Their differences between two substrates under one metal beat predicting none, though for electrons only narrowly without the gaps of over 5 eV, but those between two metals on one substrate didn't: they were 0.44 eV off against 0.38, though 70% of those measured at 0.2 eV or more had the right sign. The works were compared with those of 62 pairs, mostly from liquid drops on ceramics or glass and then raised by 28% (the median by which the solid metals' calculated surface energies exceed their liquids' measured surface tensions), and were 0.76 J/m² too high on average, most of all on nitrides, SiC and diamond, and their differences were worse than predicting none (1.04 against 0.54 J/m²). The dipole is unchecked. Where two metals' barriers were calculated to differ by 0.65 eV or more, the measured difference was typically a third of that, so a ranking of metals is the calculation's, and may not hold in real contacts. The 25 electron barriers that were calculated at 0.6 eV or less, with 1.5 eV or more for holes, were 0.5 eV too low on average. About a fifth of the library was added after this comparison: most of its magnets, ordered alloys and semimetals, every crystal of over 24 atoms, and those with Pr, Nd or a noble gas. Eleven electron barriers with those metals, seven of them Cr's, were then 0.77 eV off, or 0.43 without Cr on BN, which was 2.2 eV too low. Three more were stopped unfinished.", "properties": {"electron barrier": {"bar": "missed, with an error in a change of substrate of 0.63 eV, against a bar of 0.40 and 1.31 for predicting no change", "least_change_taken_as_resolved": "0.65 eV"}, "hole barrier": {"bar": "missed, with an error in a change of substrate of 0.80 eV, against a bar of 0.40 and 1.71 for predicting no change", "least_change_taken_as_resolved": "0.8 eV"}}, "failed": {"a barrier's change between two metals on one substrate": "an error of 0.44 eV, against a bar of 0.40 and 0.38 for predicting no change", "work of separation": "an error in a change of 1.04 J/m², against a bar of 0.45 and 0.54 for predicting no change"}}, "known_limit": "Against measurements of liquid metals on crystals with a gap, this method's works of separation did worse than predicting no change. They are those of ideal, clean faces, and can be many times the measured ones, above all on diamond, SiC and nitrides. Our DFT code often warns that a k-mesh, which is shifted off Γ, lacks the crystal's symmetry. For 107 bulk crystals with that warning, the HSE06 gaps were within 0.1 eV of VASP's. Its effect on the slabs is untested.", "warnings": ["Nothing tests how far the two crystals would react in time, or whether this interface could be grown. Other faces, endings or oxygen contents can give very different values."], "substrate": {"formula": "Sr4P2O", "space_group": "I4/mmm", "lattice_lengths_A": [4.796, 4.796, 15.947], "face": "(001)", "cells_in_the_ending": 1, "outer_planes_before_relaxing": "Sr, P at 0.6 Å, Sr₂O at 2.8 Å", "on_the_relaxed_bare_face": "each element's outermost atom lies at a depth of 0.0 Å for Sr, 0.5 Å for P and 2.5 Å for O", "hse06_gap_eV": 1.91, "r2scan_rvv10_gap_without_spin_orbit_coupling_eV": 1.52, "spin_orbit_coupling_included": true, "bare_ionisation_energy_eV": 3.79, "bare_electron_affinity_eV": 1.88}, "film": {"formula": "NiB", "space_group": "Cmcm", "lattice_lengths_A": [2.908, 7.304, 2.959], "face": "(010)", "cells_in_the_ending": 1, "outer_planes_before_relaxing": "Ni, B at 0.6 Å, B at 1.6 Å, Ni at 2.1 Å", "on_the_relaxed_bare_face": "each element's outermost atom lies at a depth of 0.0 Å for Ni and 0.4 Å for B", "note": "The lattice lengths are the unstrained crystal's, and the bare levels the strained film's.", "bare_work_function_eV": 5.06}, "fit": "5 cells of NiB(010) on 2 of Sr₄P₂O(001), with [10-2] along [1-10], in 46.0 Å² and 102 atoms; the film is strained by +4.3% and +2.5% in the plane and −2.2% along its normal", "values": {"electron_barrier_eV": 0.58, "hole_barrier_eV": 1.32, "work_of_separation_J_per_m2": 1.12, "shortest_distance_across_A": 2.38, "interface_dipole_eV": 2.6}, "standard_errors": {}, "definitions": {"electron_barrier_eV": "The substrate's conduction edge less the Fermi level.", "hole_barrier_eV": "The Fermi level less the substrate's valence edge.", "work_of_separation_J_per_m2": "The energy to part the interface into two relaxed slabs, with the film still strained.", "shortest_distance_across_A": "The shortest distance between an atom of the substrate and one of the film.", "interface_dipole_eV": "How far joining raises the film's levels against the substrate's, from where a common vacuum level puts them."}, "search": ["the learned potential PET-MAD, with D3's dispersion, relaxed 32 placings, and has a work of separation of 1.39 J/m² for this one", "Sr₄P₂O ends, before relaxing and in one cell of its face, in Sr, P at 0.6 Å, Sr₂O at 2.8 Å", "NiB ends, before relaxing and in one cell of its face, in Ni, B at 0.6 Å, B at 1.6 Å, Ni at 2.1 Å"], "other_endings": [], "bonding": "shortest distance across 2.38 Å (Ni–P, the film's atom first); contacts within 1.17 times their covalent radii and 0.7 Å of both atoms' shortest: Ni–P 4.3 per nm² at 2.38–2.39 Å, Ni–Sr 8.7 per nm² at 2.80–3.32 Å, B–Sr 4.3 per nm² at 2.87–2.90 Å", "structure": {"cell_A": [[4.796, 4.796, 0.0], [-4.796, 4.796, 0.0], [0.0, 0.0, 46.08]], "symbols": "Sr P Sr Sr O P Sr Sr P Sr Sr O P Sr Sr P Sr Sr O P Sr Sr P Sr Sr O P Sr Sr P Sr Sr O P Sr Sr P Sr Sr O P Sr Ni B B Ni Ni B B Ni Ni B B Ni Ni B B Ni Ni B B Ni Ni B B Ni Ni B B Ni Ni B B Ni Ni B B Ni Ni B B Ni Ni B B Ni Ni B B Ni Ni B B Ni Ni B B Ni Ni B B Ni", "substrate_atoms": 42, "positions_from_the_learned_potential_A": [[0.0, 0.01, 6.74], [2.39, 2.39, 7.31], [-2.4, 4.8, 9.45], [-0.0, 2.4, 9.45], [-0.0, 9.59, 9.33], [2.4, 2.4, 11.66], [0.0, 0.0, 12.3], [2.4, 2.4, 14.69], [4.8, 4.8, 15.33], [0.0, 2.4, 17.48], [-2.4, 4.8, 17.48], [2.4, 2.4, 17.48], [0.0, 0.0, 19.64], [2.4, 2.4, 20.27], [0.0, 0.0, 22.66], [2.4, 2.4, 23.3], [-2.4, 4.62, 25.55], [0.14, 2.38, 25.46], [0.02, 9.57, 25.41], [2.37, 2.53, 27.62], [4.63, 4.72, 28.12], [0.0, 4.81, 6.74], [2.39, 7.19, 7.31], [2.4, 4.8, 9.45], [-0.0, 7.19, 9.45], [-0.0, 4.79, 9.33], [-2.4, 2.4, 11.66], [0.0, 4.8, 12.3], [-2.4, 2.4, 14.69], [-0.0, 4.8, 15.33], [0.0, 7.19, 17.48], [2.4, 4.8, 17.48], [-2.4, 2.4, 17.48], [0.0, 4.8, 19.64], [-2.4, 2.4, 20.27], [0.0, 4.8, 22.66], [2.4, 7.19, 23.3], [2.4, 4.92, 25.36], [-0.16, 7.18, 25.43], [-0.01, 4.79, 25.41], [2.46, 7.06, 27.63], [0.19, 4.82, 28.12], [-1.46, 2.85, 39.34], [-0.5, 0.93, 38.95], [-0.02, 2.37, 37.98], [-3.86, 5.25, 37.37], [-0.02, 2.37, 35.91], [-3.86, 5.25, 35.36], [1.4, 1.91, 34.38], [-0.51, 0.93, 33.82], [-1.54, 2.71, 32.36], [-0.75, 0.98, 31.42], [-0.04, 2.37, 30.77], [-3.79, 5.28, 30.59], [2.38, 4.77, 39.34], [-1.46, 7.65, 38.95], [3.82, 4.29, 37.98], [-0.02, 7.16, 37.37], [3.81, 4.29, 35.91], [-0.02, 7.17, 35.36], [0.45, 8.61, 34.43], [-1.46, 7.7, 33.87], [2.38, 4.76, 32.24], [-1.46, 7.65, 31.8], [3.89, 4.2, 30.85], [-0.01, 7.17, 30.44], [1.42, 1.89, 39.34], [-2.42, 4.77, 38.95], [-1.94, 6.21, 37.98], [-0.98, 4.29, 37.37], [-1.94, 6.21, 35.91], [-0.98, 4.29, 35.36], [-0.5, 5.72, 34.43], [-2.42, 4.77, 33.88], [1.49, 2.05, 32.35], [-2.42, 4.77, 31.93], [-1.87, 6.13, 30.9], [-1.06, 4.28, 30.58], [0.46, 8.6, 39.34], [1.42, 6.69, 38.95], [-2.9, 3.33, 37.98], [2.85, 6.21, 37.37], [-2.9, 3.33, 35.91], [2.86, 6.21, 35.36], [-1.45, 2.84, 34.38], [1.42, 6.64, 33.86], [0.48, 8.55, 32.44], [1.43, 6.68, 31.79], [-2.97, 3.42, 30.9], [2.58, 6.67, 29.98], [-0.5, 5.73, 39.34], [0.46, 3.81, 38.95], [0.94, 5.25, 37.98], [1.89, 3.33, 37.37], [0.93, 5.25, 35.91], [1.9, 3.33, 35.36], [2.38, 4.77, 34.37], [0.46, 3.81, 33.83], [-0.52, 5.78, 32.44], [0.72, 3.76, 31.36], [0.87, 5.35, 30.85], [2.25, 2.91, 29.98]], "relaxed_positions_A": [[0.0, 0.01, 6.74], [2.39, 2.39, 7.31], [-2.4, 4.8, 9.45], [-0.0, 2.4, 9.45], [-0.0, 9.59, 9.33], [2.4, 2.4, 11.66], [0.0, 0.0, 12.3], [2.4, 2.4, 14.69], [4.8, 4.8, 15.33], [0.0, 2.4, 17.48], [-2.4, 4.8, 17.48], [2.4, 2.4, 17.48], [0.0, 0.0, 19.64], [2.4, 2.4, 20.27], [0.0, 0.0, 22.66], [2.4, 2.4, 23.3], [-2.39, 4.81, 25.51], [-0.01, 2.39, 25.42], [0.02, 9.58, 25.33], [2.35, 2.53, 27.61], [4.66, 4.73, 28.11], [0.0, 4.81, 6.74], [2.39, 7.19, 7.31], [2.4, 4.8, 9.45], [-0.0, 7.19, 9.45], [-0.0, 4.79, 9.33], [-2.4, 2.4, 11.66], [0.0, 4.8, 12.3], [-2.4, 2.4, 14.69], [0.0, 4.8, 15.33], [0.0, 7.19, 17.48], [2.4, 4.8, 17.48], [-2.4, 2.4, 17.48], [0.0, 4.8, 19.64], [-2.4, 2.4, 20.27], [0.0, 4.8, 22.66], [2.4, 7.19, 23.3], [2.4, 4.78, 25.35], [0.02, 7.19, 25.4], [-0.01, 4.8, 25.33], [2.47, 7.05, 27.62], [0.16, 4.83, 28.12], [-1.47, 2.85, 39.35], [-0.51, 0.93, 38.96], [-0.03, 2.37, 38.0], [-3.87, 5.25, 37.39], [-0.03, 2.37, 35.93], [-3.87, 5.25, 35.37], [1.4, 1.91, 34.39], [-0.51, 0.94, 33.83], [-1.56, 2.71, 32.36], [-0.75, 0.97, 31.42], [-0.07, 2.37, 30.81], [-3.78, 5.29, 30.6], [2.37, 4.77, 39.35], [-1.47, 7.65, 38.96], [3.81, 4.29, 38.0], [-0.03, 7.17, 37.39], [3.8, 4.29, 35.93], [-0.03, 7.17, 35.37], [0.44, 8.61, 34.45], [-1.48, 7.7, 33.87], [2.36, 4.76, 32.24], [-1.44, 7.63, 31.82], [3.9, 4.19, 30.85], [-0.0, 7.17, 30.45], [1.41, 1.89, 39.35], [-2.43, 4.77, 38.96], [-1.95, 6.21, 38.0], [-0.99, 4.29, 37.39], [-1.95, 6.21, 35.93], [-0.99, 4.29, 35.37], [-0.51, 5.73, 34.44], [-2.43, 4.77, 33.88], [1.49, 2.06, 32.34], [-2.42, 4.78, 31.94], [-1.85, 6.13, 30.87], [-1.1, 4.27, 30.59], [0.45, 8.61, 39.35], [1.41, 6.69, 38.96], [-2.91, 3.33, 38.0], [2.84, 6.21, 37.39], [-2.91, 3.33, 35.93], [2.85, 6.21, 35.37], [-1.46, 2.84, 34.4], [1.41, 6.63, 33.87], [0.48, 8.57, 32.46], [1.41, 6.69, 31.81], [-3.0, 3.42, 30.87], [2.55, 6.67, 29.98], [-0.51, 5.73, 39.35], [0.45, 3.81, 38.96], [0.93, 5.25, 38.0], [1.88, 3.33, 37.39], [0.92, 5.25, 35.93], [1.89, 3.33, 35.37], [2.37, 4.77, 34.38], [0.44, 3.81, 33.85], [-0.54, 5.77, 32.45], [0.73, 3.76, 31.26], [0.86, 5.36, 30.84], [2.32, 2.93, 29.95]], "largest_force_eV_per_A": 0.027}, "run_times": ["structure search with the learned potential PET-MAD and D3 (102 atoms): 188 s on 16 vCPUs (AMD EPYC).", "r²SCAN+rVV10 potentials and edges of a bulk crystal in our DFT code (7 atoms): 6 s on 16 vCPUs (AMD EPYC).", "HSE06 band edges of a bulk crystal in our DFT code (7 atoms): 9 s on 16 vCPUs (AMD EPYC).", "r²SCAN+rVV10 relaxation of a slab in our DFT code, 3 runs (42 to 102 atoms): 114 to 617 s each on 16 vCPUs (Intel Xeon).", "r²SCAN+rVV10 single point of a slab in our DFT code, 3 runs (42 to 102 atoms): 98 to 371 s each on 16 vCPUs (Intel Xeon)."]}